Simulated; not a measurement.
{"series": "Defects on a site of Ga in crystalline InGaZnO4 with Ga and Zn ordered, at the charge +3", "what_changes": "the guest", "about": "These values are gathered from the members' own records, and the series may have further members that aren't given here. A pair of members is compared in the methods that have both. The methods disagree on it if two put it in opposite orders, each by more than any stated margin, and it's otherwise too close to tell if one is within that margin. Signs are counted likewise. A percentage is null where the mean size is within the margin. Agreement between methods doesn't show that they're right.", "quantities": [{"quantity": "the relaxation volume with the Fermi level tied to the conduction band's edge, in Å³", "methods_and_checks": ["Plane-wave PAW DFT, from supercells' stresses, with each method on its own lattice. Against measurements, and as a share of their mean size, HSE06 missed the volumes of 12 dopants in Si, Ge, GaAs and diamond by 20% on average, the pressure shifts of 16 levels in Si, Ge, GaAs and InP by 19%, and the traceless dipoles of 6 defects in Si and diamond by 26%, with every clear sign right. Most of those levels' shifts are largely the band's own. No other host was checked, and so no oxide or nitride."], "members": [{"member": "Os on a site of Ga", "HSE06": 27.3, "DD-r²SCAN": 26.3, "r²SCAN": 25.8}, {"member": "Re on a site of Ga", "HSE06": 27.4, "DD-r²SCAN": 26.4, "r²SCAN": 26.0}, {"member": "W on a site of Ga", "HSE06": 28.0, "DD-r²SCAN": 26.9, "r²SCAN": 26.5}], "agreement": {"margin": 0.7, "all methods": {"on_each_member's_sign": {"agree": 3, "disagree": 0}, "on_each_pair's_order": {"agree": 0, "disagree": 0, "too_close_to_tell": 3}}, "DD-r²SCAN against HSE06": {"on_each_member's_sign": {"agree": 3, "disagree": 0}, "on_each_pair's_order": {"agree": 0, "disagree": 0, "too_close_to_tell": 3}, "mean_difference": -1.03, "mean_absolute_difference_as_percent_of_the_mean_size": 3.7, "mean_absolute_difference_in_changes_between_members_as_percent_of_their_mean_size": null}, "r²SCAN against HSE06": {"on_each_member's_sign": {"agree": 3, "disagree": 0}, "on_each_pair's_order": {"agree": 0, "disagree": 0, "too_close_to_tell": 3}, "mean_difference": -1.47, "mean_absolute_difference_as_percent_of_the_mean_size": 5.3, "mean_absolute_difference_in_changes_between_members_as_percent_of_their_mean_size": null}}}]}